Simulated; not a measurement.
{"material": "P6₃/mmc Mg(0001) on P4/mbm KAlF₄(001)", "family": "metals on semiconductors and insulators", "design": {"substrate": "KAlF4", "film": "Mg", "fit": 1}, "method": "One abrupt interface between two stoichiometric slabs in vacuum, at 0 K, with the film strained to the substrate. Indices are on the axes of each space group's standard setting. Each crystal was relaxed beforehand in r²SCAN+rVV10 in VASP. The learned potential PET-MAD ranked its faces and endings, and with D3 chose the arrangement, and but for magnetic metals and some other magnets set the film's thinning and inner displacements and each slab's far face, which DFT holds as they are. r²SCAN+rVV10 in our DFT code (PAW, 480 eV, dipole correction) relaxed up to 6 Å on each side of the interface, and the same atoms of each slab alone, for up to three pairs of endings. The values are those of the pair with the highest work of separation less the cost of its two cuts, which is the potential's less what the bare slabs gain in DFT. Band edges are those of the unstrained bulk crystals in HSE06, plus any spin–orbit shift from r²SCAN in VASP, lined up by the atoms' potentials in each slab's middle, and followed to the interface along any field there.", "check_against_measurements": {"summary": "The barriers were compared with published measurements on 249 pairs, whatever face was measured and with a pair's two barriers related by its measured gap, and were 0.45 eV off for electrons and 0.53 for holes (root mean square), with the largest misses on wide gaps. Their differences between two substrates under one metal beat predicting none, though for electrons only narrowly without the gaps of over 5 eV, but those between two metals on one substrate didn't: they were 0.44 eV off against 0.38, though 70% of those measured at 0.2 eV or more had the right sign. The works were compared with those of 62 pairs, mostly from liquid drops on ceramics or glass and then raised by 28% (the median by which the solid metals' calculated surface energies exceed their liquids' measured surface tensions), and were 0.76 J/m² too high on average, most of all on nitrides, SiC and diamond, and their differences were worse than predicting none (1.04 against 0.54 J/m²). The dipole is unchecked. Where two metals' barriers were calculated to differ by 0.65 eV or more, the measured difference was typically a third of that, so a ranking of metals is the calculation's, and may not hold in real contacts. The 25 electron barriers that were calculated at 0.6 eV or less, with 1.5 eV or more for holes, were 0.5 eV too low on average. About a fifth of the library was added after this comparison: most of its magnets, ordered alloys and semimetals, every crystal of over 24 atoms, and those with Pr, Nd or a noble gas. Eleven electron barriers with those metals, seven of them Cr's, were then 0.77 eV off, or 0.43 without Cr on BN, which was 2.2 eV too low. Three more were stopped unfinished.", "properties": {"electron barrier": {"bar": "missed, with an error in a change of substrate of 0.63 eV, against a bar of 0.40 and 1.31 for predicting no change", "least_change_taken_as_resolved": "0.65 eV"}, "hole barrier": {"bar": "missed, with an error in a change of substrate of 0.80 eV, against a bar of 0.40 and 1.71 for predicting no change", "least_change_taken_as_resolved": "0.8 eV"}}, "failed": {"a barrier's change between two metals on one substrate": "an error of 0.44 eV, against a bar of 0.40 and 0.38 for predicting no change", "work of separation": "an error in a change of 1.04 J/m², against a bar of 0.45 and 0.54 for predicting no change"}}, "known_limit": "Against measurements of liquid metals on crystals with a gap, this method's works of separation did worse than predicting no change. They are those of ideal, clean faces, and can be many times the measured ones, above all on diamond, SiC and nitrides.", "warnings": ["Nothing tests how far the two crystals would react in time, or whether this interface could be grown. Other faces, endings or oxygen contents can give very different values."], "caution": "Some of these results are doubtful; see the notes after them.", "substrate": {"formula": "KAlF4", "space_group": "P4/mbm", "lattice_lengths_A": [4.982, 4.982, 6.124], "face": "(001)", "cells_in_the_ending": 1, "outer_planes_before_relaxing": "K, F₂ at 1.3 Å (the cut goes through a plane of K₂, and leaves it partly filled, with K)", "on_the_relaxed_bare_face": "each element's outermost atom lies at a depth of 0.0 Å for K, 0.6 Å for F and 2.4 Å for Al", "hse06_gap_eV": 9.7, "r2scan_rvv10_gap_without_spin_orbit_coupling_eV": 8.24, "spin_orbit_coupling_included": false, "bare_ionisation_energy_eV": 7.91, "bare_electron_affinity_eV": -1.79}, "film": {"formula": "Mg", "space_group": "P6_3/mmc", "lattice_lengths_A": [3.142, 3.142, 5.236], "face": "(0001)", "cells_in_the_ending": 1, "outer_planes_before_relaxing": "Mg, Mg at 2.6 Å", "note": "The lattice lengths are the unstrained crystal's, and the bare levels the strained film's.", "bare_work_function_eV": 3.83}, "fit": "15 cells of Mg(0001) on 5 of KAlF₄(001), with [7-5-20] along [120], in 124.1 Å² and 255 atoms; the film is strained by +0.3% and −3.5% in the plane and +0.8% along its normal", "values": {"electron_barrier_eV": 5.11, "hole_barrier_eV": 4.59, "work_of_separation_J_per_m2": 0.11, "shortest_distance_across_A": 3.69, "interface_dipole_eV": 0.52}, "standard_errors": {}, "definitions": {"electron_barrier_eV": "The substrate's conduction edge less the Fermi level.", "hole_barrier_eV": "The Fermi level less the substrate's valence edge.", "work_of_separation_J_per_m2": "The energy to part the interface into two relaxed slabs, with the film still strained.", "shortest_distance_across_A": "The shortest distance between an atom of the substrate and one of the film.", "interface_dipole_eV": "How far joining raises the film's levels against the substrate's, from where a common vacuum level puts them."}, "search": ["the learned potential PET-MAD, with D3's dispersion, relaxed 32 placings, and has a work of separation of 0.11 J/m² for this one", "KAlF₄ ends, before relaxing and in one cell of its face, in K, F₂ at 1.3 Å (the cut goes through a plane of K₂, and leaves it partly filled, with K)", "Mg ends, before relaxing and in one cell of its face, in Mg, Mg at 2.6 Å"], "other_endings": [], "bonding": "shortest distance across 3.69 Å (Mg–K, the film's atom first); contacts within 1.17 times their covalent radii and 0.7 Å of both atoms' shortest: Mg–K 6.4 per nm² at 3.69–3.99 Å", "structure": {"cell_A": [[4.982, 9.963, 0.0], [-9.963, 4.982, 0.0], [0.0, 0.0, 44.8]], "symbols": "K F F Al Al F F F F F F K K F F Al Al F F F F F F K K F F Al Al F F F F F F K K F F Al Al F F F F F F K K F F Al Al F F F F F F K K F F Al Al F F F F F F K K F F Al Al F F F F F F K K F F Al Al F F F F F F K K F F Al Al F F F F F F K K F F Al Al F F F F F F K K F F Al Al F F F F F F K K F F Al Al F F F F F F K K F F Al Al F F F F F F K K F F Al Al F F F F F F K K F F Al Al F F F F F F K Mg Mg Mg Mg Mg Mg Mg Mg Mg Mg Mg Mg Mg Mg Mg Mg Mg Mg Mg Mg Mg Mg Mg Mg Mg Mg Mg Mg Mg Mg Mg Mg Mg Mg Mg Mg Mg Mg Mg Mg Mg Mg Mg Mg Mg Mg Mg Mg Mg Mg Mg Mg Mg Mg Mg Mg Mg Mg Mg Mg Mg Mg Mg Mg Mg Mg Mg Mg Mg Mg Mg Mg Mg Mg Mg", "substrate_atoms": 180, "positions_from_the_learned_potential_A": [[-4.99, 7.47, 6.85], [-5.0, 4.97, 7.5], [-2.5, 7.48, 7.5], [-4.99, 4.98, 9.28], [-2.5, 7.47, 9.28], [-0.96, 6.52, 9.28], [-4.05, 8.42, 9.28], [-1.54, 9.0, 9.3], [-3.46, 5.95, 9.27], [-4.98, 4.99, 11.05], [-2.51, 7.47, 11.05], [-4.98, 7.47, 12.36], [-2.49, 4.98, 12.36], [-4.98, 4.98, 13.65], [-2.49, 7.47, 13.65], [-4.98, 4.98, 15.42], [-2.49, 7.47, 15.42], [-0.94, 6.53, 15.42], [-4.04, 8.42, 15.42], [-1.55, 9.02, 15.42], [-3.44, 5.93, 15.42], [-4.98, 4.98, 17.19], [-2.49, 7.47, 17.19], [-4.98, 7.47, 18.48], [-2.49, 4.98, 18.48], [-4.96, 4.96, 19.78], [-2.53, 7.5, 19.78], [-4.98, 4.99, 21.55], [-2.48, 7.48, 21.55], [-0.95, 6.52, 21.48], [-4.01, 8.44, 21.6], [-1.54, 9.02, 21.54], [-3.43, 5.94, 21.54], [-5.0, 5.02, 23.32], [-2.44, 7.46, 23.32], [-2.5, 4.97, 23.95], [-4.99, 12.45, 6.85], [-5.0, 9.96, 7.5], [-2.5, 12.46, 7.5], [-4.99, 9.96, 9.28], [-2.5, 12.46, 9.28], [-0.96, 11.51, 9.28], [-4.05, 13.4, 9.28], [-6.52, 4.02, 9.3], [-3.46, 10.93, 9.27], [-4.98, 9.97, 11.05], [-2.51, 12.45, 11.05], [-4.98, 12.45, 12.36], [-2.49, 9.96, 12.36], [-4.98, 9.96, 13.65], [-2.49, 12.45, 13.65], [-4.98, 9.96, 15.42], [-2.49, 12.45, 15.42], [-0.94, 11.51, 15.42], [-4.04, 13.4, 15.42], [-6.53, 4.04, 15.42], [-3.44, 10.91, 15.42], [-4.98, 9.96, 17.19], [-2.49, 12.45, 17.19], [-4.98, 12.45, 18.48], [-2.49, 9.96, 18.48], [-4.96, 9.93, 19.78], [-2.52, 12.48, 19.78], [-4.97, 9.97, 21.56], [-2.48, 12.46, 21.55], [-0.95, 11.5, 21.48], [-4.01, 13.43, 21.59], [-6.52, 4.04, 21.54], [-3.43, 10.92, 21.54], [-5.0, 10.02, 23.33], [-2.44, 12.44, 23.32], [-2.5, 9.96, 23.95], [-0.01, 2.48, 6.85], [4.96, 9.96, 7.5], [-7.48, 7.48, 7.5], [4.97, 9.96, 9.28], [-7.48, 7.47, 9.28], [-5.94, 6.52, 9.28], [0.94, 3.44, 9.28], [-6.52, 9.0, 9.3], [-8.45, 5.95, 9.27], [-0.0, 0.01, 11.05], [-7.49, 7.47, 11.05], [0.0, 2.49, 12.36], [-7.47, 4.98, 12.36], [0.0, 0.0, 13.65], [-7.47, 7.47, 13.65], [0.0, 0.0, 15.42], [-7.47, 7.47, 15.42], [-5.93, 6.53, 15.42], [0.94, 3.44, 15.42], [-6.53, 9.02, 15.42], [-8.42, 5.93, 15.42], [0.0, 0.0, 17.19], [-7.47, 7.47, 17.19], [0.0, 2.49, 18.48], [-7.47, 4.98, 18.48], [-4.95, 14.92, 19.78], [-7.5, 7.5, 19.78], [0.0, 0.01, 21.55], [-7.47, 7.48, 21.56], [-5.94, 6.52, 21.49], [0.97, 3.46, 21.59], [-6.52, 9.03, 21.55], [-8.41, 5.94, 21.54], [-0.02, 0.05, 23.32], [-7.43, 7.46, 23.33], [-7.49, 4.98, 23.94], [-0.01, 7.47, 6.85], [-0.02, 4.97, 7.5], [2.48, 7.48, 7.5], [-0.01, 4.98, 9.28], [2.48, 7.47, 9.28], [-5.94, 11.51, 9.28], [0.94, 8.42, 9.28], [3.44, 9.0, 9.3], [1.52, 5.95, 9.27], [-0.0, 4.99, 11.05], [2.48, 7.47, 11.05], [-0.0, 7.47, 12.36], [2.49, 4.98, 12.36], [0.0, 4.98, 13.65], [2.49, 7.47, 13.65], [0.0, 4.98, 15.42], [2.49, 7.47, 15.42], [-5.93, 11.51, 15.42], [0.94, 8.42, 15.42], [3.44, 9.02, 15.42], [1.55, 5.93, 15.42], [0.0, 4.98, 17.19], [2.49, 7.47, 17.19], [-0.0, 7.47, 18.48], [2.49, 4.98, 18.48], [0.03, 4.95, 19.78], [2.46, 7.5, 19.78], [0.01, 4.99, 21.55], [2.5, 7.48, 21.55], [-5.93, 11.5, 21.48], [0.97, 8.44, 21.58], [3.44, 9.03, 21.54], [1.55, 5.94, 21.54], [-0.02, 5.03, 23.32], [2.54, 7.46, 23.32], [2.48, 4.98, 23.95], [-0.01, 12.45, 6.85], [-0.02, 9.96, 7.5], [-2.5, 2.5, 7.5], [-0.01, 9.96, 9.28], [-2.5, 2.49, 9.28], [-0.96, 1.54, 9.28], [-4.05, 3.44, 9.28], [-1.54, 4.02, 9.3], [1.52, 10.93, 9.27], [-0.0, 9.97, 11.05], [-2.51, 2.48, 11.05], [-4.98, 2.49, 12.36], [2.49, 9.96, 12.36], [0.0, 9.96, 13.65], [-2.49, 2.49, 13.65], [0.0, 9.96, 15.42], [-2.49, 2.49, 15.42], [-0.94, 1.55, 15.42], [-4.04, 3.44, 15.42], [-1.55, 4.04, 15.42], [1.55, 10.91, 15.42], [0.0, 9.96, 17.19], [-2.49, 2.49, 17.19], [-4.98, 2.49, 18.48], [2.49, 9.96, 18.48], [0.02, 9.94, 19.77], [-2.52, 2.52, 19.78], [0.0, 9.97, 21.55], [-2.48, 2.5, 21.55], [-0.95, 1.54, 21.48], [-4.01, 3.46, 21.58], [-1.54, 4.04, 21.54], [1.55, 10.92, 21.54], [-0.01, 10.01, 23.32], [-2.45, 2.48, 23.32], [2.47, 9.95, 23.95], [-4.11, 14.46, 37.95], [0.3, 1.23, 35.31], [-4.11, 14.46, 32.7], [0.3, 1.25, 30.08], [-4.12, 14.45, 27.46], [-8.43, 7.49, 37.95], [0.97, 4.22, 35.31], [-8.43, 7.49, 32.7], [0.95, 4.23, 30.11], [-8.42, 7.48, 27.42], [2.2, 5.49, 37.95], [1.63, 7.21, 35.31], [2.2, 5.49, 32.7], [1.62, 7.23, 30.1], [2.2, 5.49, 27.57], [-1.78, 12.47, 37.95], [-7.34, 4.22, 35.31], [-1.78, 12.47, 32.7], [-7.34, 4.24, 30.09], [-1.79, 12.46, 27.41], [-6.1, 5.49, 37.95], [-6.67, 7.21, 35.31], [-6.1, 5.49, 32.7], [-6.68, 7.23, 30.08], [-6.08, 5.49, 27.48], [-5.44, 8.48, 37.95], [-6.01, 10.2, 35.31], [-5.44, 8.48, 32.7], [-6.0, 10.22, 30.1], [-5.43, 8.48, 27.42], [-4.77, 11.47, 37.95], [-5.34, 13.19, 35.31], [-4.77, 11.47, 32.7], [-5.35, 13.2, 30.09], [-4.77, 11.46, 27.42], [0.54, 10.47, 37.95], [-0.03, 12.19, 35.31], [0.54, 10.48, 32.7], [-0.04, 12.21, 30.07], [0.54, 10.47, 27.45], [-3.78, 3.5, 37.95], [-4.35, 5.22, 35.31], [-3.78, 3.5, 32.7], [-4.35, 5.23, 30.1], [-3.77, 3.49, 27.44], [-3.11, 6.49, 37.95], [-3.68, 8.2, 35.31], [-3.11, 6.49, 32.7], [-3.7, 8.22, 30.11], [-3.11, 6.49, 27.47], [-2.45, 9.48, 37.95], [-3.02, 11.19, 35.31], [-2.45, 9.48, 32.7], [-3.02, 11.22, 30.1], [-2.44, 9.47, 27.58], [-1.45, 1.51, 37.95], [-2.02, 3.22, 35.31], [-1.45, 1.51, 32.7], [-2.03, 3.24, 30.09], [-1.45, 1.51, 27.44], [-0.79, 4.5, 37.95], [-1.36, 6.21, 35.31], [-0.79, 4.5, 32.7], [-1.36, 6.24, 30.08], [-0.77, 4.49, 27.46], [-0.12, 7.49, 37.95], [-0.69, 9.2, 35.31], [-0.12, 7.49, 32.7], [-0.69, 9.22, 30.1], [-0.11, 7.48, 27.39], [2.87, 8.48, 37.95], [2.3, 10.2, 35.31], [2.87, 8.48, 32.7], [2.29, 10.22, 30.09], [2.87, 8.47, 27.48]], "relaxed_positions_A": [[-4.99, 7.47, 6.85], [-5.0, 4.97, 7.5], [-2.5, 7.48, 7.5], [-4.99, 4.98, 9.28], [-2.5, 7.47, 9.28], [-0.96, 6.52, 9.28], [-4.05, 8.42, 9.28], [-1.54, 9.0, 9.3], [-3.46, 5.95, 9.27], [-4.98, 4.99, 11.05], [-2.51, 7.47, 11.05], [-4.98, 7.47, 12.36], [-2.49, 4.98, 12.36], [-4.98, 4.98, 13.65], [-2.49, 7.47, 13.65], [-4.98, 4.98, 15.42], [-2.49, 7.47, 15.42], [-0.94, 6.53, 15.42], [-4.04, 8.42, 15.42], [-1.55, 9.02, 15.42], [-3.44, 5.93, 15.42], [-4.98, 4.98, 17.19], [-2.49, 7.47, 17.19], [-4.98, 7.47, 18.48], [-2.49, 4.98, 18.48], [-4.95, 4.95, 19.79], [-2.54, 7.51, 19.79], [-4.98, 4.99, 21.55], [-2.48, 7.48, 21.55], [-0.95, 6.52, 21.46], [-4.01, 8.45, 21.62], [-1.54, 9.03, 21.55], [-3.43, 5.94, 21.55], [-5.0, 5.04, 23.32], [-2.43, 7.45, 23.32], [-2.51, 4.96, 23.92], [-4.99, 12.45, 6.85], [-5.0, 9.96, 7.5], [-2.5, 12.46, 7.5], [-4.99, 9.96, 9.28], [-2.5, 12.46, 9.28], [-0.96, 11.51, 9.28], [-4.05, 13.4, 9.28], [-6.52, 4.02, 9.3], [-3.46, 10.93, 9.27], [-4.98, 9.97, 11.05], [-2.51, 12.45, 11.05], [-4.98, 12.45, 12.36], [-2.49, 9.96, 12.36], [-4.98, 9.96, 13.65], [-2.49, 12.45, 13.65], [-4.98, 9.96, 15.42], [-2.49, 12.45, 15.42], [-0.94, 11.51, 15.42], [-4.04, 13.4, 15.42], [-6.53, 4.04, 15.42], [-3.44, 10.91, 15.42], [-4.98, 9.96, 17.19], [-2.49, 12.45, 17.19], [-4.98, 12.45, 18.48], [-2.49, 9.96, 18.48], [-4.95, 9.92, 19.79], [-2.53, 12.49, 19.79], [-4.97, 9.97, 21.56], [-2.48, 12.46, 21.55], [-0.95, 11.51, 21.47], [-4.01, 13.43, 21.61], [-6.52, 4.05, 21.55], [-3.43, 10.92, 21.55], [-5.01, 10.03, 23.33], [-2.43, 12.43, 23.32], [-2.51, 9.94, 23.92], [-0.01, 2.48, 6.85], [4.96, 9.96, 7.5], [-7.48, 7.48, 7.5], [4.97, 9.96, 9.28], [-7.48, 7.47, 9.28], [-5.94, 6.52, 9.28], [0.94, 3.44, 9.28], [-6.52, 9.0, 9.3], [-8.45, 5.95, 9.27], [-0.0, 0.01, 11.05], [-7.49, 7.47, 11.05], [0.0, 2.49, 12.36], [-7.47, 4.98, 12.36], [0.0, 0.0, 13.65], [-7.47, 7.47, 13.65], [0.0, 0.0, 15.42], [-7.47, 7.47, 15.42], [-5.93, 6.53, 15.42], [0.94, 3.44, 15.42], [-6.53, 9.02, 15.42], [-8.42, 5.93, 15.42], [0.0, 0.0, 17.19], [-7.47, 7.47, 17.19], [0.0, 2.49, 18.48], [-7.47, 4.98, 18.48], [-4.94, 14.91, 19.79], [-7.51, 7.51, 19.79], [0.01, 0.01, 21.55], [-7.46, 7.48, 21.56], [-5.93, 6.52, 21.48], [0.97, 3.47, 21.61], [-6.52, 9.03, 21.55], [-8.41, 5.94, 21.55], [-0.02, 0.06, 23.32], [-7.42, 7.46, 23.33], [-7.49, 4.97, 23.92], [-0.01, 7.47, 6.85], [-0.02, 4.97, 7.5], [2.48, 7.48, 7.5], [-0.01, 4.98, 9.28], [2.48, 7.47, 9.28], [-5.94, 11.51, 9.28], [0.94, 8.42, 9.28], [3.44, 9.0, 9.3], [1.52, 5.95, 9.27], [-0.0, 4.99, 11.05], [2.48, 7.47, 11.05], [0.0, 7.47, 12.36], [2.49, 4.98, 12.36], [0.0, 4.98, 13.65], [2.49, 7.47, 13.65], [0.0, 4.98, 15.42], [2.49, 7.47, 15.42], [-5.93, 11.51, 15.42], [0.94, 8.42, 15.42], [3.44, 9.02, 15.42], [1.55, 5.93, 15.42], [0.0, 4.98, 17.19], [2.49, 7.47, 17.19], [0.0, 7.47, 18.48], [2.49, 4.98, 18.48], [0.04, 4.94, 19.78], [2.45, 7.51, 19.78], [0.01, 4.99, 21.55], [2.5, 7.48, 21.55], [-5.93, 11.51, 21.47], [0.97, 8.45, 21.61], [3.44, 9.03, 21.54], [1.55, 5.94, 21.55], [-0.03, 5.05, 23.32], [2.55, 7.46, 23.32], [2.47, 4.97, 23.92], [-0.01, 12.45, 6.85], [-0.02, 9.96, 7.5], [-2.5, 2.5, 7.5], [-0.01, 9.96, 9.28], [-2.5, 2.49, 9.28], [-0.96, 1.54, 9.28], [-4.05, 3.44, 9.28], [-1.54, 4.02, 9.3], [1.52, 10.93, 9.27], [-0.0, 9.97, 11.05], [-2.51, 2.48, 11.05], [-4.98, 2.49, 12.36], [2.49, 9.96, 12.36], [0.0, 9.96, 13.65], [-2.49, 2.49, 13.65], [0.0, 9.96, 15.42], [-2.49, 2.49, 15.42], [-0.94, 1.55, 15.42], [-4.04, 3.44, 15.42], [-1.55, 4.04, 15.42], [1.55, 10.91, 15.42], [0.0, 9.96, 17.19], [-2.49, 2.49, 17.19], [-4.98, 2.49, 18.48], [2.49, 9.96, 18.48], [0.03, 9.93, 19.78], [-2.53, 2.53, 19.78], [0.01, 9.97, 21.55], [-2.48, 2.5, 21.55], [-0.95, 1.54, 21.47], [-4.01, 3.47, 21.6], [-1.54, 4.05, 21.54], [1.55, 10.92, 21.54], [-0.02, 10.02, 23.32], [-2.44, 2.47, 23.32], [2.47, 9.95, 23.92], [-4.11, 14.48, 37.98], [0.3, 1.25, 35.35], [-4.11, 14.48, 32.73], [0.3, 1.26, 30.11], [-4.11, 14.45, 27.47], [-8.43, 7.51, 37.98], [0.96, 4.24, 35.35], [-8.43, 7.51, 32.73], [0.95, 4.24, 30.14], [-8.41, 7.47, 27.41], [2.2, 5.51, 37.98], [1.63, 7.23, 35.35], [2.2, 5.51, 32.73], [1.62, 7.24, 30.13], [2.21, 5.48, 27.58], [-1.79, 12.49, 37.98], [-7.34, 4.24, 35.35], [-1.79, 12.49, 32.73], [-7.34, 4.25, 30.12], [-1.79, 12.46, 27.4], [-6.1, 5.51, 37.98], [-6.68, 7.23, 35.35], [-6.1, 5.51, 32.73], [-6.68, 7.24, 30.1], [-6.08, 5.48, 27.49], [-5.44, 8.5, 37.98], [-6.01, 10.22, 35.35], [-5.44, 8.5, 32.73], [-6.0, 10.22, 30.13], [-5.43, 8.47, 27.41], [-4.78, 11.49, 37.98], [-5.35, 13.21, 35.35], [-4.78, 11.49, 32.73], [-5.35, 13.21, 30.12], [-4.77, 11.46, 27.39], [0.54, 10.49, 37.98], [-0.03, 12.21, 35.35], [0.54, 10.5, 32.73], [-0.04, 12.21, 30.1], [0.54, 10.46, 27.45], [-3.78, 3.52, 37.98], [-4.35, 5.24, 35.35], [-3.78, 3.52, 32.73], [-4.35, 5.24, 30.13], [-3.77, 3.48, 27.45], [-3.12, 6.51, 37.98], [-3.69, 8.22, 35.35], [-3.12, 6.51, 32.73], [-3.7, 8.22, 30.14], [-3.1, 6.48, 27.48], [-2.45, 9.5, 37.98], [-3.02, 11.21, 35.35], [-2.45, 9.5, 32.73], [-3.03, 11.23, 30.12], [-2.44, 9.46, 27.58], [-1.46, 1.53, 37.98], [-2.03, 3.24, 35.35], [-1.46, 1.53, 32.73], [-2.03, 3.25, 30.12], [-1.44, 1.5, 27.45], [-0.79, 4.52, 37.98], [-1.36, 6.23, 35.35], [-0.79, 4.52, 32.73], [-1.36, 6.24, 30.11], [-0.77, 4.49, 27.47], [-0.13, 7.51, 37.98], [-0.7, 9.22, 35.35], [-0.13, 7.51, 32.73], [-0.69, 9.22, 30.13], [-0.11, 7.48, 27.36], [2.86, 8.5, 37.98], [2.29, 10.22, 35.35], [2.86, 8.5, 32.73], [2.29, 10.23, 30.12], [2.87, 8.46, 27.49]], "largest_force_eV_per_A": 0.052}, "notes_on_the_results": {"warnings": ["KAlF₄'s bare levels, and so the dipole, are those of its partly filled plane, and may be far from a real surface's. So may the line-up, where the crystals hardly bond."]}, "run_times": ["structure search with the learned potential PET-MAD and D3 (255 atoms): 641 s on 16 vCPUs (AMD EPYC).", "r²SCAN+rVV10 potentials and edges of a bulk crystal in our DFT code (12 atoms): 11 s on 16 vCPUs (AMD EPYC).", "HSE06 band edges of a bulk crystal in our DFT code (12 atoms): 6 s on 16 vCPUs (AMD EPYC).", "r²SCAN+rVV10 relaxation of a slab in our DFT code, 3 runs (75 to 255 atoms): 40 to 834 s each on 16 vCPUs (AMD EPYC, Intel Xeon).", "r²SCAN+rVV10 single point of a slab in our DFT code (255 atoms): 415 s on 60 vCPUs (AMD EPYC).", "r²SCAN+rVV10 single point of a slab in our DFT code, 2 runs (75 to 180 atoms): 60 to 419 s each on 16 vCPUs (AMD EPYC, Intel Xeon)."]}